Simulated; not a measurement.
{"formula": "FrGaO2", "space_group": "Ima2", "property": "effective masses", "method": {"name": "r²SCAN without spin–orbit coupling or phonons, as the bare bands' conductivity masses, averaged over each edge's carriers at 300 K", "program": "The DFT code and BoltzTraP2 26.3.1"}, "notes": ["A carrier's mass is the harmonic mean over directions.", "The distance to the next band is the least at one k-point, among the states within 0.1 eV of the edge.", "Spin–orbit coupling on its heavy atoms can change the masses markedly.", "The remaining notes are on the crystal's structure and ground state.", "Nearly all the compounds of Fr from which the hull is built are copies of like elements' compounds, so a missing competing phase is likelier than usual.", "The gap in r²SCAN is typically 20 to 30% too narrow, by our tests."], "caution": "Some of these results are doubtful; see the notes after them.", "values": {"electron_mass_mₑ": 0.28, "electron_masses_by_direction_mₑ": {"along a": 0.28, "along b": 0.29, "along c": 0.29}, "electron_density_of_states_mass_mₑ": 0.28, "effective_density_of_conduction_states_at_300_K_per_cm3": 3.7e+18, "conduction_bottom_at": "Γ", "distance_to_the_next_conduction_band_eV": 3.11, "hole_mass_mₑ": 3.6, "hole_masses_by_direction_mₑ": {"along a": 1.6, "along b": 7.4, "along c": 15}, "hole_density_of_states_mass_mₑ": 9.4, "effective_density_of_valence_states_at_300_K_per_cm3": 7.2e+20, "valence_top_at": "Γ", "distance_to_the_next_valence_band_eV": 0.0}, "structure": {"cell": {"a": 5.963, "b": 8.435, "c": 5.906}, "sites": [["Fr", "4b", 0.25, 0.1257, 0], ["Ga", "4b", 0.25, 0.6258, 0.0013], ["O", "4a", 0, 0, 0.5411], ["O", "4b", 0.25, 0.7136, 0.7146]], "relaxed_in": "r²SCAN", "starting_structure": "a guess, made by putting other elements into another crystal's structure, with its cell estimated from like compounds, by learned potentials and a fit to DFT's volumes"}, "ground_state": {"method": "r²SCAN", "program": "dft", "energy_above_hull_meV_per_atom": 0, "magnetic_order": "none"}, "notes_on_the_results": {"notes": ["The remaining notes are on the crystal's structure and ground state.", "The crystal's relaxation began in space group Pna2_1 with 16 atoms in the primitive cell, and ended within 0.03 Å of the higher symmetry of space group Ima2."], "on_the_method": {"known_error": "We have no test on bands as narrow as its holes', whose masses depend strongly on the functional, and whose real carriers often hop as small polarons, while in our tests the electrons' masses of 12 semiconductors were 8% off HSE06's."}}, "run_times": {"this_property": ["r²SCAN single point with band energies, 3 runs (8 atoms, 4×4×4 k-mesh): from 13 s (bands at 1 k-point) to 31 s (bands at 64 k-points) on 4 vCPUs (Intel Xeon), summing to 71 s.", "r²SCAN single point with band energies, 4 runs (8 atoms, 4×4×4 k-mesh): from 10 s to 28 s (both of those: bands at 320 k-points) on 16 vCPUs, summing to 76 s.", "BoltzTraP2, band interpolation and Boltzmann transport (8 atoms, 7 bands, 659 irreducible k-points): 29 s on 4 vCPUs (AMD EPYC).", "Together these used 27 vCPU-minutes."]}}